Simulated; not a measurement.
{"formula": "Y5O4(TeO3)2Br3", "space_group": "C2/m", "property": "Bader charges", "method": {"name": "r²SCAN, with Bader's analysis of the density", "program": "our DFT code", "known_error": "In our tests on over 100 crystals, our DFT code's and VASP's mean charges of an element differed by 0.01 e in the median, and by about 0.3 e at most, in perchlorates, where our DFT code's match a calculation with all the electrons."}, "notes": ["Sites are numbered by element in the order of the structure's list, and are given only where an element's atoms differ by 0.05 e or more.", "A Bader charge is not an oxidation state: in a salt it's usually smaller, and in an alloy it also counts how the atoms share the space.", "Our own script averages the atoms' charges, and gives any maximum of the density on a bond between two like atoms of a non-metal or metalloid to those atoms.", "The values leave out spin–orbit coupling.", "The remaining notes are on the crystal's structure and ground state.", "The gap in r²SCAN is typically 20 to 30% too narrow, by our tests.", "With spin–orbit coupling a gap in r²SCAN is usually too narrow, so it needn't be nearer the real one than the gap without."], "values": {"mean_charges_e": {"Y": 2.25, "Te": 2.34, "Br": -0.73, "O": -1.37}, "charges_of_unlike_sites_e": {"Y1": 2.29, "Y2": 2.24, "Y3": 2.24, "O1": -1.31, "O2": -1.35, "O3": -1.43}, "mean_basin_volumes_Å3": {"Y": 13.0, "Te": 18.4, "Br": 35.0, "O": 14.2}}, "structure": {"cell": {"a": 12.251, "b": 5.538, "c": 10.281, "beta": 91.7}, "sites": [["Y", "2a", 0, 0, 0], ["Y", "4i", 0.2917, 0, 0.0964], ["Y", "4i", 0.3972, 0, 0.7844], ["Te", "4i", 0.0819, 0, 0.6818], ["Br", "2d", 0, 0.5, 0.5], ["Br", "4i", 0.1781, 0, 0.3549], ["O", "4i", 0.226, 0, 0.7345], ["O", "8j", 0.0487, 0.2451, 0.8051], ["O", "8j", 0.1458, 0.2515, 0.0548]], "relaxed_in": "r²SCAN", "starting_structure": "a guess, made by putting other elements into another crystal's structure, and relaxing or resizing it with learned potentials"}, "ground_state": {"method": "r²SCAN", "program": "our DFT code", "energy_above_hull_meV_per_atom": 0, "magnetic_order": "none"}, "run_times": {"this_property": ["Our DFT code, r²SCAN single point with Bader charges (20 atoms, 108 k-points): 14 s on 16 vCPUs (Intel Xeon)."]}}